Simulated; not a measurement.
{"series": "Paramagnetic pairs with an interstitial N in wurtzite GaN, at the charge 0", "what_changes": "its partner (a small v is a vacancy)", "about": "These values are gathered from the members' own records, and the series may have further members that aren't given here. A pair of members is compared in the methods that have both. The methods disagree on it if two put it in opposite orders, each by more than any stated margin, and it's otherwise too close to tell if one is within that margin. Signs are counted likewise. A percentage is null where the mean size is within the margin. Agreement between methods doesn't show that they're right.", "quantities": [{"quantity": "the principal hyperfine coupling of ⁶⁹Ga, for the shell and along the axis where it's largest in HSE06, in MHz", "methods_and_checks": ["These are calculated by DFT in VASP, in HSE06, a dielectric-dependent PBE0, r²SCAN and PBEsol, all at HSE06's static structure, with no spin–orbit coupling. Even in the hybrids, a small isotropic part can be off by tens of per cent or more for that reason, as each record's tests on radicals show. Each cell has one k-point. For the same spin density a coupling goes as 1/S. Against measured couplings, HSE06's median error in size was 7% for nuclei other than transition-metal guests' own, which passed our check, and 39% for those, which missed it: d³ and d⁵ ions were too small, and the d⁷ and d⁸ ions of Co, Ni and Cu too large."], "members": [{"member": "Al_Ga, S = 1/2", "HSE06": 210.0, "DD-PBE0": 216.0, "r²SCAN": 225.0, "PBEsol": 239.0}, {"member": "B_Ga, S = 1/2", "HSE06": 81.4, "DD-PBE0": 86.1, "r²SCAN": 89.4, "PBEsol": 103.0}, {"member": "Fe_Ga, S = 2", "HSE06": -23.7, "DD-PBE0": -20.5, "r²SCAN": -18.2, "PBEsol": -12.6}, {"member": "Mn_Ga, S = 5/2", "note": "another state is lower", "HSE06": 44.4, "DD-PBE0": 45.2, "r²SCAN": 49.5, "PBEsol": 49.8}, {"member": "P_N, S = 1/2", "note": "its own record has a further note", "HSE06": 189.0, "DD-PBE0": 191.0, "r²SCAN": 202.0, "PBEsol": 202.0}, {"member": "Sc_Ga, S = 1/2", "HSE06": 210.0, "DD-PBE0": 215.0, "r²SCAN": 226.0, "PBEsol": 231.0}], "agreement": {"margin": 1.0, "all methods": {"on_each_member's_sign": {"agree": 6, "disagree": 0}, "on_each_pair's_order": {"agree": 14, "disagree": 0, "too_close_to_tell": 1}}, "DD-PBE0 against HSE06": {"on_each_member's_sign": {"agree": 6, "disagree": 0}, "on_each_pair's_order": {"agree": 14, "disagree": 0, "too_close_to_tell": 1}, "mean_difference": 3.62, "mean_absolute_difference_as_percent_of_the_mean_size": 2.9, "mean_absolute_difference_in_changes_between_members_as_percent_of_their_mean_size": 2.1}, "r²SCAN against HSE06": {"on_each_member's_sign": {"agree": 6, "disagree": 0}, "on_each_pair's_order": {"agree": 14, "disagree": 0, "too_close_to_tell": 1}, "mean_difference": 10.4, "mean_absolute_difference_as_percent_of_the_mean_size": 8.3, "mean_absolute_difference_in_changes_between_members_as_percent_of_their_mean_size": 5.0}, "PBEsol against HSE06": {"on_each_member's_sign": {"agree": 6, "disagree": 0}, "on_each_pair's_order": {"agree": 14, "disagree": 0, "too_close_to_tell": 1}, "mean_difference": 16.8, "mean_absolute_difference_as_percent_of_the_mean_size": 13.3, "mean_absolute_difference_in_changes_between_members_as_percent_of_their_mean_size": 8.9}}}, {"quantity": "the principal hyperfine coupling of ¹⁴N, for the shell and along the axis where it's largest in HSE06, in MHz", "methods_and_checks": ["These are calculated by DFT in VASP, in HSE06, a dielectric-dependent PBE0, r²SCAN and PBEsol, all at HSE06's static structure, with no spin–orbit coupling. Even in the hybrids, a small isotropic part can be off by tens of per cent or more for that reason, as each record's tests on radicals show. Each cell has one k-point. For the same spin density a coupling goes as 1/S. Against measured couplings, HSE06's median error in size was 7% for nuclei other than transition-metal guests' own, which passed our check, and 39% for those, which missed it: d³ and d⁵ ions were too small, and the d⁷ and d⁸ ions of Co, Ni and Cu too large."], "members": [{"member": "Al_Ga, S = 1/2", "HSE06": 83.0, "DD-PBE0": 78.7, "r²SCAN": 98.4, "PBEsol": 65.6}, {"member": "B_Ga, S = 1/2", "HSE06": 93.0, "DD-PBE0": 88.7, "r²SCAN": 111.0, "PBEsol": 74.5}, {"member": "Fe_Ga, S = 2", "HSE06": 12.8, "DD-PBE0": 12.9, "r²SCAN": 13.9, "PBEsol": 10.7}, {"member": "Mn_Ga, S = 5/2", "note": "another state is lower", "HSE06": 18.3, "DD-PBE0": 17.5, "r²SCAN": 21.6, "PBEsol": 14.8}, {"member": "P_N, S = 1/2", "note": "its own record has a further note", "HSE06": 91.2, "DD-PBE0": 86.4, "r²SCAN": 108.0, "PBEsol": 71.6}, {"member": "Sc_Ga, S = 1/2", "HSE06": 87.2, "DD-PBE0": 82.9, "r²SCAN": 104.0, "PBEsol": 68.8}], "agreement": {"margin": 1.0, "all methods": {"on_each_member's_sign": {"agree": 6, "disagree": 0}, "on_each_pair's_order": {"agree": 15, "disagree": 0}}, "DD-PBE0 against HSE06": {"on_each_member's_sign": {"agree": 6, "disagree": 0}, "on_each_pair's_order": {"agree": 15, "disagree": 0}, "mean_difference": -3.07, "mean_absolute_difference_as_percent_of_the_mean_size": 4.8, "mean_absolute_difference_in_changes_between_members_as_percent_of_their_mean_size": 5.6}, "r²SCAN against HSE06": {"on_each_member's_sign": {"agree": 6, "disagree": 0}, "on_each_pair's_order": {"agree": 15, "disagree": 0}, "mean_difference": 11.9, "mean_absolute_difference_as_percent_of_the_mean_size": 18.5, "mean_absolute_difference_in_changes_between_members_as_percent_of_their_mean_size": 20.3}, "PBEsol against HSE06": {"on_each_member's_sign": {"agree": 6, "disagree": 0}, "on_each_pair's_order": {"agree": 15, "disagree": 0}, "mean_difference": -13.3, "mean_absolute_difference_as_percent_of_the_mean_size": 20.6, "mean_absolute_difference_in_changes_between_members_as_percent_of_their_mean_size": 21.4}}}]}